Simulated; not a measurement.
{"material": "P-3m1 MgCl₂(0001) on P-4m2 HgCdTe₂(100) [zincblende (110)]", "family": "junctions of semiconductors and insulators", "design": {"substrate": "HgCdTe2", "film": "MgCl2", "fit": 1}, "method": "One abrupt interface between two stoichiometric slabs in vacuum, at 0 K, with the film strained to the substrate. Indices are on the axes of each space group's standard setting. Each crystal was relaxed beforehand in r²SCAN+rVV10 in VASP. The learned potential PET-MAD ranked its faces and endings, and with D3 chose the arrangement, and but for magnetic metals and some other magnets set the film's thinning and inner displacements and each slab's far face, which DFT holds as they are. r²SCAN+rVV10 in our DFT code (PAW, 480 eV, dipole correction) relaxed up to 6 Å on each side of the interface, and the same atoms of each slab alone, for up to three pairs of endings. The values are those of the pair with the highest work of separation less the cost of its two cuts, which is the potential's less what the bare slabs gain in DFT. Band edges are those of the unstrained bulk crystals in HSE06, plus any spin–orbit shift from r²SCAN in VASP, lined up by the atoms' potentials in each slab's middle, and followed to the interface along any field there.", "check_against_measurements": {"summary": "The valence offsets were compared with published measurements on 103 pairs, whatever face was measured, and the conduction offsets on 40, many of them derived from measured gaps. They were 0.91 and 0.93 eV off (root mean square). Half of the valence offsets were within 0.38 eV, but 19 missed by over 1 eV, and the worst by 3.9 eV. Sorted afterwards, those with a face that is said to be made neutral by a partly filled plane, or with a warning of a field, did no better than predicting no change, and those with a gap of over 6 eV were about 1.2 eV off. The work and the dipole are unchecked. About a fifth of the library was added after this comparison: most of its magnets, ordered alloys and semimetals, every crystal of over 24 atoms, and those with Pr, Nd or a noble gas.", "properties": {"valence offset": {"bar": "missed, with a mean error in a change of 0.92 eV, against a bar of 0.35 and 1.76 for predicting no change", "least_change_taken_as_resolved": "0.95 eV"}, "conduction offset": {"bar": "missed, with a mean error in a change of 0.70 eV, against a bar of 0.35 and 1.42 for predicting no change", "least_change_taken_as_resolved": "0.95 eV"}}}, "warnings": ["Spin–orbit coupling may close or invert HgCdTe₂'s gap, which these edges don't allow for, so they may be out by a few tenths of an eV.", "Under this face, HgCdTe₂'s ordered cell has planes with unlike shares of Hg and Cd, where a random alloy's are alike. So its bare levels and the values belong to this ordering and ending, and needn't be the alloy's.", "HgCdTe₂ is a small ordered cell, which stands for a crystal whose mixed atoms are usually disordered. Its gap and band edges may differ from a random one's by a few tenths of an eV.", "Nothing tests how far the two crystals would react in time, or whether this interface could be grown. Other faces, endings or oxygen contents can give very different values."], "substrate": {"formula": "HgCdTe2", "space_group": "P-4m2", "lattice_lengths_A": [4.609, 4.609, 6.555], "face": "(100)", "cells_in_the_ending": 1, "outer_planes_before_relaxing": "HgTe, CdTe at 2.3 Å", "on_the_relaxed_bare_face": "each element's outermost atom lies at a depth of 0.0 Å for Te, 0.8 Å for Hg and 2.4 Å for Cd", "hse06_gap_eV": 0.43, "r2scan_rvv10_gap_without_spin_orbit_coupling_eV": 0.29, "spin_orbit_coupling_included": true, "bare_ionisation_energy_eV": 5.21, "bare_electron_affinity_eV": 4.78}, "film": {"formula": "MgCl2", "space_group": "P-3m1", "lattice_lengths_A": [3.615, 3.615, 5.845], "face": "(0001)", "cells_in_the_ending": 1, "outer_planes_before_relaxing": "Cl, Mg at 1.4 Å, Cl at 2.7 Å", "on_the_relaxed_bare_face": "each element's outermost atom lies at a depth of 0.0 Å for Cl and 1.4 Å for Mg", "note": "The lattice lengths are the unstrained crystal's, and the bare levels the strained film's.", "hse06_gap_eV": 7.0, "r2scan_rvv10_gap_without_spin_orbit_coupling_eV": 6.38, "spin_orbit_coupling_included": false, "bare_ionisation_energy_eV": 8.93, "bare_electron_affinity_eV": 1.93}, "fit": "8 cells of MgCl₂(0001) on 3 of HgCdTe₂(100), with [1-100] along [001], in 90.6 Å² and 156 atoms; the film is strained by +4.7% and −4.4% in the plane and +0.2% along its normal", "values": {"valence_offset_eV": -3.76, "conduction_offset_eV": 2.81, "work_of_separation_J_per_m2": 0.14, "shortest_distance_across_A": 3.75, "interface_dipole_eV": -0.03, "alignment": "straddling (type I), with the lower conduction edge in HgCdTe₂ and the higher valence edge in HgCdTe₂"}, "standard_errors": {"valence_offset_eV": 0.07, "conduction_offset_eV": 0.07, "interface_dipole_eV": 0.02}, "definitions": {"valence_offset_eV": "The film's valence edge less the substrate's.", "conduction_offset_eV": "The film's conduction edge less the substrate's.", "work_of_separation_J_per_m2": "The energy to part the interface into two relaxed slabs, with the film still strained.", "shortest_distance_across_A": "The shortest distance between an atom of the substrate and one of the film.", "interface_dipole_eV": "How far joining raises the film's levels against the substrate's, from where a common vacuum level puts them.", "standard_errors": "Rough allowances for tied endings, a field in a slab, charge in r²SCAN's bands or a semimetal's gap on the k-mesh. They aren't statistical, and leave out the method's own error."}, "search": ["the learned potential PET-MAD, with D3's dispersion, relaxed 32 placings of 2 pairs of endings, and has a work of separation of 0.17 J/m² for this one", "HgCdTe₂ ends, before relaxing and in one cell of its face, in HgTe, CdTe at 2.3 Å", "MgCl₂ ends, before relaxing and in one cell of its face, in Cl, Mg at 1.4 Å, Cl at 2.7 Å", "HgCdTe₂'s indices are on its ordered cell's axes, and its (100) is the (110) face of its parent zincblende"], "other_endings": ["in the same DFT with HgCdTe₂ ending in CdTe, HgTe at 2.3 Å, which ranks 0.00 J/m² behind: valence offset −3.90 eV, conduction offset +2.67 eV, dipole −0.07 eV and work of separation 0.14 J/m², with a bare ionisation energy of 5.10 eV for HgCdTe₂ and Cl–Te nearest across (its joined cell's furthest atom, of Cd, moved 0.72 Å)", "another pair of endings ties with the first, in this ranking or in the potential's alone, so its values could have come first"], "bonding": "shortest distance across 3.75 Å (Cl–Te, the film's atom first); contacts within 1.17 times their covalent radii and 0.7 Å of both atoms' shortest: none", "structure": {"cell_A": [[0.0, 6.555, 0.0], [-13.827, 0.0, 0.0], [0.0, 0.0, 60.48]], "symbols": "Cd Te Hg Te Cd Te Hg Te Cd Te Hg Te Cd Te Hg Te Cd Te Hg Te Cd Te Hg Te Cd Te Hg Te Cd Te Hg Te Cd Te Hg Te Cd Te Hg Te Cd Te Hg Te Cd Te Hg Te Cd Te Hg Te Cd Te Hg Te Cd Te Hg Te Cl Mg Cl Cl Mg Cl Cl Mg Cl Cl Mg Cl Cl Mg Cl Cl Mg Cl Cl Mg Cl Cl Mg Cl Cl Mg Cl Cl Mg Cl Cl Mg Cl Cl Mg Cl Cl Mg Cl Cl Mg Cl Cl Mg Cl Cl Mg Cl Cl Mg Cl Cl Mg Cl Cl Mg Cl Cl Mg Cl Cl Mg Cl Cl Mg Cl Cl Mg Cl Cl Mg Cl Cl Mg Cl Cl Mg Cl Cl Mg Cl Cl Mg Cl Cl Mg Cl Cl Mg Cl Cl Mg Cl Cl Mg Cl", "substrate_atoms": 60, "positions_from_the_learned_potential_A": [[-6.91, 2.85, 8.72], [-9.21, 1.51, 7.9], [-9.22, 0.12, 10.32], [-6.91, 4.98, 10.49], [-6.91, 3.28, 12.74], [-9.22, 1.65, 12.74], [-9.22, 0.0, 15.05], [-6.91, 4.91, 15.05], [-6.91, 3.28, 17.35], [-9.22, 1.65, 17.35], [-9.22, 0.0, 19.66], [-6.91, 4.91, 19.66], [-6.91, 3.28, 21.96], [-9.22, 1.65, 21.96], [-9.22, 0.0, 24.27], [-6.91, 4.91, 24.27], [-6.92, 3.35, 26.65], [-9.22, 1.69, 26.54], [-9.2, 6.1, 28.31], [-6.89, 4.79, 29.06], [-2.3, 2.85, 8.72], [-4.61, 1.51, 7.9], [-4.61, 0.12, 10.32], [-2.3, 4.98, 10.49], [-2.3, 3.28, 12.74], [-4.61, 1.65, 12.74], [-4.61, 0.0, 15.05], [-2.3, 4.91, 15.05], [-2.3, 3.28, 17.35], [-4.61, 1.65, 17.35], [-4.61, 0.0, 19.66], [-2.3, 4.91, 19.66], [-2.3, 3.28, 21.96], [-4.61, 1.65, 21.96], [-4.61, 0.0, 24.27], [-2.3, 4.91, 24.27], [-2.3, 3.35, 26.65], [-4.6, 1.7, 26.53], [-4.59, 6.11, 28.29], [-2.3, 4.78, 29.07], [-11.52, 2.85, 8.72], [-13.82, 1.51, 7.9], [-13.82, 0.12, 10.32], [-11.52, 4.98, 10.49], [-11.52, 3.28, 12.74], [0.0, 1.65, 12.74], [0.0, 0.0, 15.05], [-11.52, 4.91, 15.05], [-11.52, 3.28, 17.35], [0.0, 1.65, 17.35], [0.0, 0.0, 19.66], [-11.52, 4.91, 19.66], [-11.52, 3.28, 21.96], [0.0, 1.65, 21.96], [0.0, 0.0, 24.27], [-11.52, 4.91, 24.27], [-11.51, 3.35, 26.66], [-13.82, 1.7, 26.54], [-13.83, 6.1, 28.3], [-11.52, 4.8, 29.06], [-4.19, 5.66, 52.58], [-2.47, 4.56, 51.21], [-2.46, 0.18, 49.84], [-4.19, 5.55, 46.78], [-2.46, 4.45, 45.41], [-2.46, 0.07, 44.04], [-4.19, 5.55, 40.92], [-2.46, 4.45, 39.55], [-2.46, 0.07, 38.18], [-4.21, 5.44, 35.09], [-2.48, 4.34, 33.73], [-2.48, 6.55, 32.36], [-7.65, 5.66, 52.58], [-5.92, 4.56, 51.21], [-5.92, 0.18, 49.84], [-7.64, 5.55, 46.78], [-5.92, 4.45, 45.41], [-5.92, 0.07, 44.04], [-7.64, 5.55, 40.92], [-5.92, 4.45, 39.55], [-5.92, 0.07, 38.18], [-7.66, 5.44, 35.1], [-5.94, 4.33, 33.74], [-5.93, 6.53, 32.36], [-5.92, 2.38, 52.58], [-4.19, 1.28, 51.21], [-4.19, 3.46, 49.84], [-5.92, 2.27, 46.78], [-4.19, 1.17, 45.41], [-4.19, 3.35, 44.04], [-5.92, 2.27, 40.92], [-4.19, 1.17, 39.55], [-4.19, 3.35, 38.18], [-5.93, 2.17, 35.11], [-4.21, 1.07, 33.75], [-4.21, 3.25, 32.34], [-11.11, 5.66, 52.58], [-9.38, 4.56, 51.21], [-9.38, 0.18, 49.84], [-11.1, 5.55, 46.78], [-9.37, 4.45, 45.41], [-9.37, 0.07, 44.04], [-11.1, 5.55, 40.92], [-9.37, 4.45, 39.55], [-9.37, 0.07, 38.18], [-11.12, 5.43, 35.11], [-9.39, 4.32, 33.77], [-9.39, 6.51, 32.36], [-9.38, 2.38, 52.58], [-7.65, 1.28, 51.21], [-7.65, 3.46, 49.84], [-9.37, 2.27, 46.78], [-7.64, 1.17, 45.41], [-7.64, 3.35, 44.04], [-9.37, 2.27, 40.92], [-7.64, 1.17, 39.55], [-7.64, 3.35, 38.18], [-9.39, 2.14, 35.13], [-7.67, 1.05, 33.76], [-7.68, 3.21, 32.38], [-0.74, 5.66, 52.58], [-12.84, 4.56, 51.21], [-12.83, 0.18, 49.84], [-0.73, 5.55, 46.78], [-12.83, 4.45, 45.41], [-12.83, 0.07, 44.04], [-0.73, 5.55, 40.92], [-12.83, 4.45, 39.55], [-12.83, 0.07, 38.18], [-0.75, 5.44, 35.1], [-12.85, 4.33, 33.76], [-12.85, 6.52, 32.37], [-12.83, 2.38, 52.58], [-11.11, 1.28, 51.21], [-11.11, 3.46, 49.84], [-12.83, 2.27, 46.78], [-11.1, 1.17, 45.41], [-11.1, 3.35, 44.04], [-12.83, 2.27, 40.92], [-11.1, 1.17, 39.55], [-11.1, 3.35, 38.18], [-12.85, 2.16, 35.12], [-11.12, 1.05, 33.77], [-11.11, 3.21, 32.4], [-2.46, 2.38, 52.58], [-0.74, 1.28, 51.21], [-0.74, 3.46, 49.84], [-2.46, 2.27, 46.78], [-0.73, 1.17, 45.41], [-0.73, 3.35, 44.04], [-2.46, 2.27, 40.92], [-0.73, 1.17, 39.55], [-0.73, 3.35, 38.18], [-2.48, 2.18, 35.1], [-0.75, 1.07, 33.76], [-0.74, 3.24, 32.36]], "relaxed_positions_A": [[-6.91, 2.85, 8.72], [-9.21, 1.51, 7.9], [-9.22, 0.12, 10.32], [-6.91, 4.98, 10.49], [-6.91, 3.28, 12.74], [-9.22, 1.65, 12.74], [-9.22, 0.0, 15.05], [-6.91, 4.91, 15.05], [-6.91, 3.28, 17.35], [-9.22, 1.65, 17.35], [-9.22, 0.0, 19.66], [-6.91, 4.91, 19.66], [-6.91, 3.28, 21.96], [-9.22, 1.65, 21.96], [-9.22, 0.0, 24.27], [-6.91, 4.91, 24.27], [-6.91, 3.35, 26.65], [-9.21, 1.7, 26.53], [-9.2, 6.1, 28.28], [-6.89, 4.8, 29.05], [-2.3, 2.85, 8.72], [-4.61, 1.51, 7.9], [-4.61, 0.12, 10.32], [-2.3, 4.98, 10.49], [-2.3, 3.28, 12.74], [-4.61, 1.65, 12.74], [-4.61, 0.0, 15.05], [-2.3, 4.91, 15.05], [-2.3, 3.28, 17.35], [-4.61, 1.65, 17.35], [-4.61, 0.0, 19.66], [-2.3, 4.91, 19.66], [-2.3, 3.28, 21.96], [-4.61, 1.65, 21.96], [-4.61, 0.0, 24.27], [-2.3, 4.91, 24.27], [-2.3, 3.35, 26.64], [-4.6, 1.71, 26.53], [-4.59, 6.11, 28.27], [-2.3, 4.78, 29.05], [-11.52, 2.85, 8.72], [-13.82, 1.51, 7.9], [-13.82, 0.12, 10.32], [-11.52, 4.98, 10.49], [-11.52, 3.28, 12.74], [0.0, 1.65, 12.74], [0.0, 0.0, 15.05], [-11.52, 4.91, 15.05], [-11.52, 3.28, 17.35], [0.0, 1.65, 17.35], [0.0, 0.0, 19.66], [-11.52, 4.91, 19.66], [-11.52, 3.28, 21.96], [0.0, 1.65, 21.96], [0.0, 0.0, 24.27], [-11.52, 4.91, 24.27], [-11.51, 3.35, 26.65], [-13.82, 1.71, 26.53], [-13.83, 6.11, 28.27], [-11.52, 4.81, 29.04], [-4.2, 5.66, 52.61], [-2.47, 4.56, 51.23], [-2.47, 0.18, 49.87], [-4.2, 5.54, 46.8], [-2.47, 4.45, 45.43], [-2.47, 0.07, 44.06], [-4.2, 5.54, 40.94], [-2.47, 4.45, 39.57], [-2.47, 0.07, 38.21], [-4.2, 5.44, 35.1], [-2.48, 4.34, 33.72], [-2.48, 6.55, 32.38], [-7.66, 5.66, 52.61], [-5.93, 4.56, 51.23], [-5.93, 0.18, 49.87], [-7.65, 5.54, 46.8], [-5.92, 4.45, 45.43], [-5.92, 0.07, 44.06], [-7.65, 5.54, 40.94], [-5.92, 4.45, 39.57], [-5.92, 0.07, 38.21], [-7.66, 5.43, 35.12], [-5.93, 4.33, 33.73], [-5.93, 6.53, 32.38], [-5.93, 2.38, 52.61], [-4.2, 1.28, 51.23], [-4.2, 3.46, 49.87], [-5.92, 2.27, 46.8], [-4.2, 1.17, 45.43], [-4.2, 3.35, 44.06], [-5.92, 2.27, 40.94], [-4.2, 1.17, 39.57], [-4.2, 3.35, 38.21], [-5.93, 2.16, 35.12], [-4.21, 1.07, 33.75], [-4.21, 3.24, 32.35], [-11.11, 5.66, 52.61], [-9.39, 4.56, 51.23], [-9.39, 0.18, 49.87], [-11.11, 5.54, 46.8], [-9.38, 4.45, 45.43], [-9.38, 0.07, 44.06], [-11.11, 5.54, 40.94], [-9.38, 4.45, 39.57], [-9.38, 0.07, 38.21], [-11.12, 5.43, 35.12], [-9.39, 4.32, 33.76], [-9.39, 6.5, 32.37], [-9.39, 2.38, 52.61], [-7.66, 1.28, 51.23], [-7.66, 3.46, 49.87], [-9.38, 2.27, 46.8], [-7.65, 1.17, 45.43], [-7.65, 3.35, 44.06], [-9.38, 2.27, 40.94], [-7.65, 1.17, 39.57], [-7.65, 3.35, 38.21], [-9.39, 2.14, 35.14], [-7.66, 1.05, 33.76], [-7.67, 3.21, 32.4], [-0.74, 5.66, 52.61], [-12.84, 4.56, 51.23], [-12.84, 0.18, 49.87], [-0.74, 5.54, 46.8], [-12.84, 4.45, 45.43], [-12.84, 0.07, 44.06], [-0.74, 5.54, 40.94], [-12.84, 4.45, 39.57], [-12.84, 0.07, 38.21], [-0.75, 5.44, 35.11], [-12.85, 4.33, 33.75], [-12.85, 6.51, 32.38], [-12.84, 2.38, 52.61], [-11.12, 1.28, 51.23], [-11.11, 3.46, 49.87], [-12.84, 2.27, 46.8], [-11.11, 1.17, 45.43], [-11.11, 3.35, 44.06], [-12.84, 2.27, 40.94], [-11.11, 1.17, 39.57], [-11.11, 3.35, 38.21], [-12.85, 2.15, 35.13], [-11.12, 1.04, 33.76], [-11.11, 3.2, 32.41], [-2.47, 2.38, 52.61], [-0.75, 1.28, 51.23], [-0.74, 3.46, 49.87], [-2.47, 2.27, 46.8], [-0.74, 1.17, 45.43], [-0.74, 3.35, 44.06], [-2.47, 2.27, 40.94], [-0.74, 1.17, 39.57], [-0.74, 3.35, 38.21], [-2.48, 2.18, 35.11], [-0.75, 1.07, 33.75], [-0.74, 3.23, 32.36]], "largest_force_eV_per_A": 0.018}, "run_times": ["structure search with the learned potential PET-MAD and D3 (156 atoms): 212 s on 16 vCPUs (AMD EPYC).", "r²SCAN+rVV10 potentials and edges of a bulk crystal in our DFT code, 2 runs (3 to 4 atoms): 4 s each on 16 vCPUs (AMD EPYC).", "HSE06 band edges of a bulk crystal in our DFT code, 2 runs (3 to 4 atoms): 5 to 8 s each on 16 vCPUs (AMD EPYC).", "r²SCAN+rVV10 relaxation of a slab in our DFT code, 5 runs (60 to 156 atoms): 62 to 512 s each on 16 vCPUs (AMD EPYC, Intel Xeon).", "r²SCAN+rVV10 single point of a slab in our DFT code, 5 runs (60 to 156 atoms): 40 to 277 s each on 16 vCPUs (AMD EPYC, Intel Xeon)."]}